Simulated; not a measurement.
{"formula": "Zr3Mn2Ga", "space_group": "P4/mmm", "property": "orbital make-up of the electronic states", "method": {"name": "r²SCAN, with Löwdin's projections of the states", "program": "our DFT code", "known_error": "In our tests on 61 crystals, our DFT code and VASP agreed within 0.05 eV on a centre and 1 point on a share nine times in ten, but another choice of orbitals often changes a share by 10 to 60% of itself, and typically moves a centre by 0.1 eV, or by 0.3 for an early metal's d and 0.7 for a metal's p."}, "notes": ["Our DFT code projects the states on free atoms' orbitals, made orthogonal by Löwdin's method, and our own script averages over energy, so counts and shares are approximate.", "A shell's centre is the mean energy of the middle 80% of its filled states, over all its element's atoms, and its marks are the means around their 10% and 90% points. Its count includes its share of the bonds, so a formally empty shell has one too.", "Energies are from the Fermi level, and states are counted down to −12 eV, or −17 for Zr 4d, Ga 4s and Ga 4p. A shell may have gaps between its marks, so its centre is a mean and needn't be a level. Weight in a distant band can pull a mark far out, and the centre too.", "Densities of states are of both spins, and are converged to about 5%, except beside narrow peaks and in dips. Those at the Fermi level are averaged over about 0.1 eV, so beside a steep edge they take in its tail.", "The rest of the states lies in shells that aren't named, such as most elements' outer s, or in no orbital, as between the atoms. Most metals' empty p shells aren't projected on, so their neighbours' counts and shares take in part of that weight.", "The remaining notes are on the crystal's structure and ground state.", "r²SCAN can give a metal moments that are too large, or that the real one lacks, and can choose the wrong order.", "r²SCAN's large moments on Mn made several metals' volumes over 5% too large in our tests."], "caution": "The crystal's structure or ground state is in some doubt; see the notes after the results.", "structure": {"cell": {"a": 3.081, "c": 11.92}, "sites": [["Zr", "1a", 0, 0, 0], ["Zr", "2g", 0, 0, 0.3355], ["Mn", "2h", 0.5, 0.5, 0.1673], ["Ga", "1d", 0.5, 0.5, 0.5]], "relaxed_in": "r²SCAN", "starting_structure": "a guess, made by putting other elements into a known structure and scaling its cell"}, "values": {"filled_shells": {"Zr 4d": {"electrons_per_atom": 3.3, "centre_eV": -1.64, "lower_mark_eV": -3.9, "upper_mark_eV": -0.3}, "Mn 3d": {"electrons_per_atom": 5.6, "centre_eV": -2.53, "lower_mark_eV": -3.5, "upper_mark_eV": -0.8}, "Ga 4s": {"electrons_per_atom": 1.1, "centre_eV": -6.75, "lower_mark_eV": -8.7, "upper_mark_eV": -3.5}, "Ga 4p": {"electrons_per_atom": 2.3, "centre_eV": -2.7, "lower_mark_eV": -6.4, "upper_mark_eV": -0.8}}, "states_at_the_fermi_level_per_eV_per_atom": 0.58, "mean_states_per_eV_per_atom_in_ranges_from_the_fermi_level": {"−1.5 to 0 eV": 0.98, "−0.3 to 0 eV": 0.81, "0 to 0.3 eV": 0.64, "0 to 1.5 eV": 0.86}, "shares_at_the_fermi_level_percent": {"Zr 4d": 66, "Mn 3d": 15, "Ga 4p": 3, "the rest": 14}, "states_at_the_fermi_level_per_eV_per_atom_of_its_element": {"Zr 4d": 0.77, "Mn 3d": 0.27, "Ga 4s": 0.015, "Ga 4p": 0.12}}, "ground_state": {"method": "r²SCAN", "program": "our DFT code", "energy_above_hull_meV_per_atom": 142, "magnetic_order": "antiferromagnetic"}, "notes_on_the_results": {"notes": ["Within 1.5 eV of the Fermi level the density of states, per eV and atom and averaged over about 0.1 eV, is highest (1.79) at +1.45 eV. Within 1.5 eV of the Fermi level it is lowest (0.48) at +0.50 eV.", "The remaining notes are on the crystal's structure and ground state.", "The crystal's relaxation moved far from the starting structure."]}, "run_times": {"this_property": ["Our DFT code, r²SCAN single point with density of states (6 atoms, 432 k-points, 2,646-point k-mesh for the density of states, spin-polarised): 47 s on 16 vCPUs (AMD EPYC)."]}}